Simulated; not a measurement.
{"property": "ideal shear strength", "host": "Re", "host_structure": "hcp", "load": "shear on (1 0 -1 0) along [-1 2 -1 0]", "series": ["Ideal strengths of hcp Re", "The ideal strength of hcp crystals in shear on (1 0 -1 0) along [-1 2 -1 0]"], "definition": "The crystal's (1 0 -1 0) planes, whose normal is z, are sheared evenly towards [-1 2 -1 0], which is x, with its atoms and the other five stresses relaxed. The ideal strength is the first peak of the true stress against the engineering strain, along a path that keeps the cell's periodicity and the symmetry that the load leaves. It is an upper bound for a crystal with no defects, and real ones usually fail far below it.", "method": "r²SCAN, PBEsol and RPBE each relaxed the crystal and followed its own path, in VASP 6.6.1 (a patched build), in a cell of 2 atoms with 13,122 k-points and Methfessel–Paxton smearing of 0.16 eV. All values are from plane waves to 600 eV and the PAW dataset Re_sv_GW (but Re_pv in PBEsol). Stresses were corrected for the basis's Pulay stress. An optimiser of ours relaxed whatever the load's symmetry leaves free, until what was left should change the stress by about 1% or 0.02 GPa, though a point, even the peak, can be some 6% high where the crystal is about to give way. The highest point was then nudged, within that symmetry, and relaxed again more tightly. A fall of under 2% or 0.12 GPa isn't counted as a peak. The peak is the highest calculated point, so its strain can be off by half a step, and its stress can be about 2% low. The runs had no spin, and at the highest stress a start from parallel moments found no lower state. There is no spin–orbit coupling, zero-point motion or temperature.", "known_errors": "On the cases calculated so far, the main method missed its check against published measurements, most of them taken from abstracts or at second hand: a crystal's lowest limit in shear differed from the stress at an indenter's first pop-in by 38% (1.9 GPa) at the median of 22 crystals, and was the higher in 12, and the order was right in 83% of the pairs whose measurements differ by over 30%. In a sample of cases, a finer k-mesh with less smearing moved most peaks by under 1%, but several metals' by up to 7%. Where a curve pauses, the mesh can also decide whether that pause counts as the first peak, and so change the value severalfold. Single points in a second code, our DFT code, on the same structures gave most peak stresses within 2%, and all over 1 GPa within 6%. A metal's first slope is less certain than its peak. ", "doubts": ["Some of these results are doubtful; see the notes after them."], "peak_stress_GPa": {"r2SCAN": 14.0, "PBEsol": 16.4, "RPBE": 14.6}, "agreement": "The methods span 2.4 GPa, or 16% of their mean size.", "strain_at_the_peak_percent": {"r2SCAN": 14.0, "PBEsol": 16.6, "RPBE": 17.5}, "how_the_path_ends": {"r2SCAN, PBEsol and RPBE": "The stress passes through a smooth peak."}, "earlier_instability": "Whether a distortion that the path forbids sets in earlier wasn't tested.", "peak_stress_over_modulus_under_this_load_r2SCAN": 0.082, "unstrained_crystal": {"space_group": "P6_3/mmc (194)", "conventional_cell_to_which_the_indices_refer": {"r2SCAN": {"a_ang": 2.756, "c_ang": 4.462, "gamma": 120.0}, "PBEsol": {"a_ang": 2.756, "c_ang": 4.453, "gamma": 120.0}, "RPBE": {"a_ang": 2.783, "c_ang": 4.499, "gamma": 120.0}}, "modulus_under_this_load_from_the_elastic_constants_r2SCAN_GPa": 171, "the_same_from_a_parabola_through_the_path's_first_three_points_r2SCAN_GPa": 172, "structure_r2SCAN": {"cell_ang": [[-1.378, 0.0, 2.387], [2.756, 0.0, 0.0], [0.0, 4.462, 0.0]], "atoms_ang": ["Re 1.378 1.115 0.796", "Re 0.000 3.346 1.591"]}}, "path_r2SCAN": {"columns": ["strain_percent", "stress_GPa", "energy_meV_per_atom", "volume_change_percent", "strain_along_z_percent", "the_Re–Re_bond_that_stretches_most_ang"], "rows": ["0.0 | 0.0 | 0.0 | 0.0 | 0.0 | 2.756", "1.4 | 2.41 | 1.5 | 0.0 | 0.0 | 2.774", "3.5 | 6.0 | 9.6 | 0.1 | 0.2 | 2.803", "7.0 | 10.6 | 37.0 | 0.2 | 0.8 | 2.858", "10.5 | 12.4 | 73.7 | 0.5 | 2.0 | 2.926", "12.2 | 13.4 | 94.2 | 0.6 | 2.6 | 2.959", "14.0 | 14.0 | 116.1 | 0.7 | 3.2 | 2.994", "15.6 | 13.6 | 136.2 | 0.8 | 4.1 | 3.033", "17.5 | 14.0 | 159.4 | 0.9 | 4.8 | 3.07", "21.0 | 13.6 | 203.1 | 1.1 | 5.9 | 3.139"]}, "path_PBEsol_strain_percent_and_stress_GPa": "0.0 0.0; 1.4 2.55; 3.5 6.29; 7.0 11.4; 10.5 13.9; 14.0 15.9; 16.6 16.4; 17.5 16.4; 19.2 15.9; 21.0 15.5", "path_RPBE_strain_percent_and_stress_GPa": "0.0 0.0; 1.4 2.3; 3.5 5.68; 7.0 10.2; 10.5 12.4; 14.0 14.2; 17.5 14.6; 19.2 14.3; 21.0 13.9", "at_the_highest_stress_r2SCAN": {"space_group": "P2_1/m (11)", "stresses_xx_yy_zz_yz_xz_xy_GPa_tension_positive": [0.0, -0.01, 0.0, 0.0, 14.0, 0.0], "bonds_in_the_cell_with_their_lengths_unstrained_and_here_ang": ["2 Re–Re: 2.76 to 2.99", "2 Re–Re: 2.74 to 2.74", "2 Re–Re: 2.74 to 2.73", "2 Re–Re: 2.76 to 2.74", "2 Re–Re: 2.74 to 2.72", "2 Re–Re: 2.76 to 2.67"], "structure": {"cell_ang": [[-1.033, 0.0, 2.463], [2.735, 0.0, 0.0], [0.0, 4.39, 0.0]], "atoms_ang": ["Re 1.540 1.098 0.788", "Re 0.162 3.293 1.675"]}}, "notes_on_the_results": {"doubts": ["In r²SCAN this structure is unstable, or nearly so, even with no load: its lowest phonon is 0.86i THz at q = (0.667, -0.333, 0.5), and its stiffness's least eigenvalue 165 GPa. So the values are those of a crystal that may distort only as far as its cell and symmetry allow.", "The real crystal is stable. "]}, "run_times": ["r²SCAN relaxation of the crystal, in VASP (2 atoms): 520 s on 16 vCPUs (Intel Xeon).", "r²SCAN relaxations along the path, in VASP, 5 runs (2 atoms): 1,177 to 2,438 s each on 16 vCPUs (AMD EPYC, Intel Xeon).", "r²SCAN single point at the peak, and a trial of moments, in VASP (2 atoms): 1,749 s on 16 vCPUs (AMD EPYC).", "r²SCAN phonons and stiffness of the unstrained crystal, in VASP (36 atoms): 6,871 s on 32 vCPUs (AMD EPYC).", "PBEsol relaxation of the crystal, in VASP (2 atoms): 60 s on 16 vCPUs (AMD EPYC).", "PBEsol relaxations along the path, in VASP, 2 runs (2 atoms): 1,274 to 1,286 s each on 16 vCPUs (AMD EPYC, Intel Xeon).", "RPBE relaxation of the crystal, in VASP (2 atoms): 86 s on 16 vCPUs (AMD EPYC).", "RPBE relaxations along the path, in VASP, 2 runs (2 atoms): 1,304 to 1,335 s each on 16 vCPUs (AMD EPYC, Intel Xeon)."]}